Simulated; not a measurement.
{"formula": "LiCe3SiS7", "space_group": "P6_3", "property": "band gap", "method": {"name": "HSE06, without phonons or spin–orbit coupling", "program": "dft", "known_error": "We have no test on such magnets, and in our tests on 44 magnetic insulators of 3d metals HSE06 missed the measured gap by 0.7 eV on average."}, "notes": ["The least direct gap is taken within one spin.", "The remaining notes are on the crystal's structure and ground state.", "r²SCAN leaves the 4f electron of trivalent Ce at the Fermi level, which can make an insulator a metal. A partly filled 4f shell has several states in r²SCAN, and a calculation can end in one that is up to 0.1 eV per atom above the lowest.", "r²SCAN can choose the wrong magnetic order, or give one to a crystal that really has none."], "caution": "The crystal's structure or ground state is in some doubt; see the notes after the results.", "values": {"band_gap_eV": 2.74, "gap_type": "indirect", "valence_top_at": "Γ", "conduction_bottom_at": "K", "least_direct_gap_eV": 2.91, "least_direct_gap_at": "K"}, "structure": {"cell": {"a": 10.262, "c": 5.77}, "sites": [["Li", "2a", 0, 0, 0], ["Ce", "6c", 0.1257, 0.3576, 0.2623], ["Si", "2b", "1/3", "2/3", 0.8479], ["S", "2b", "1/3", "2/3", 0.4839], ["S", "6c", 0.0842, 0.2425, 0.7432], ["S", "6c", 0.1139, 0.5892, 0.9874]], "relaxed_in": "r²SCAN", "starting_structure": "a guess, made by putting other elements into another crystal's structure, and relaxing or resizing it with learned potentials"}, "ground_state": {"method": "r²SCAN", "program": "dft", "energy_above_hull_meV_per_atom": 0, "band_gap_eV": 0.85, "magnetic_order": "ferromagnetic", "kind_of_order_is_decided_in_this_method": false}, "notes_on_the_results": {"notes": ["Both edges belong to the majority spin.", "The remaining notes are on the crystal's structure and ground state.", "The magnetic order is undecided, since the lowest states are too close to rank with confidence.", "The magnetic order is in doubt, since the runs that ranked the orders may have filled the orbitals differently."]}, "run_times": {"this_property": ["HSE06 single point with band energies (24 atoms, 16 k-points, bands at 3 k-points, spin-polarised): 39 min on 16 vCPUs (Intel Xeon)."]}}